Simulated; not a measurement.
{"formula": "Ba3AcIr2O9", "space_group": "P6_3/mmc", "property": "plasma frequency and Fermi velocity", "method": {"name": "r²SCAN", "program": "The DFT code and BoltzTraP2 26.3.1", "known_error": "In our tests on 28 metals, its plasma frequencies missed the measured ones by 13% in the median and were mostly too high, most of all in the magnets Fe and FeSn, at 1.7 and 2.6 times the measured."}, "notes": ["BoltzTraP2 interpolated the bands from 672 irreducible k-points. The sums over the Fermi surface are at 300 K, without spin–orbit coupling. The plasma frequency is Drude's, unscreened. All electrons are taken to have one mean free path λ, which isn't calculated. Correlations that make electrons heavier are left out.", "These are the figures of the magnetic order that is given, and can change much with that order.", "The remaining notes are on the crystal's structure and ground state.", "Without a U, r²SCAN can turn an insulating oxide or halide with moments into a metal.", "r²SCAN can give a metal moments that are too large, or that the real one lacks, and can choose the wrong order."], "caution": "The crystal's structure or ground state is in some doubt; see the notes after the results.", "values": {"plasma_frequency_eV": 0.76, "rms_fermi_velocity_1e5_m_per_s": 1.09, "resistivity_times_mean_free_path_1e-16_ohm_m2": 98.5, "lowest_plasma_frequency_eV": 0.74, "highest_plasma_frequency_eV": 0.79, "resistivity_times_mean_free_path_along_best_axis_1e-16_ohm_m2": 90.8, "resistivity_times_mean_free_path_along_worst_axis_1e-16_ohm_m2": 103, "spin_polarisation_of_current_percent": -96}, "structure": {"cell": {"a": 5.951, "c": 15.624}, "sites": [["Ba", "2b", 0, 0, 0.25], ["Ba", "4f", "1/3", "2/3", 0.1164], ["Ac", "2a", 0, 0, 0], ["Ir", "4f", "1/3", "2/3", 0.6706], ["O", "6h", 0.5071, 0.0142, 0.25], ["O", "12k", 0.1784, 0.3568, 0.6003]], "relaxed_in": "r²SCAN", "starting_structure": "a guess, made by putting other elements into another crystal's structure, and relaxing or resizing it with learned potentials"}, "ground_state": {"method": "r²SCAN", "program": "dft", "energy_above_hull_meV_per_atom": 0, "magnetic_order": "ferromagnetic", "kind_of_order_is_decided_in_this_method": false}, "notes_on_the_results": {"notes": ["The plasma frequency is 0.74 eV in the ab plane and 0.79 along c, with a root mean square of 0.76.", "The resistivity times λ is 103 × 10⁻¹⁶ Ω m² in the ab plane and 90.8 along c, with a harmonic mean of 98.5.", "The mean plasma frequency is 0.11 eV for the majority spin and 0.75 eV for the minority spin, which add in squares. In these sums the two spins have 0.01 and 0.28 states per eV and atom, with root-mean-square velocities of 0.71 and 1.11 × 10⁵ m/s. With one relaxation time, the current's spin polarisation is 96%, in favour of the minority spin.", "The remaining notes are on the crystal's structure and ground state.", "The magnetic order is undecided, since the lowest states are too close to rank with confidence.", "The Ir ions lie on a symmetry axis and, by a rough count from the net moment, may have their d level partly filled. Uniform strains that split it led to no clearly lower state, but no run started from a Jahn–Teller distortion that alternates from ion to ion. So r²SCAN could have missed a gap that needs such a distortion, or an order of the orbitals or charges.", "Spin–orbit coupling takes the ground state's density of states at the Fermi level from 0.34 to 0.45 per eV per atom."]}, "run_times": {"this_property": ["r²SCAN single point with band energies, 10 runs (30 atoms, 324 k-points, spin-polarised): from 86 s (bands at 20 k-points) to 9.3 min (bands at 320 k-points) on 16 vCPUs (Intel Xeon), summing to 53 min.", "BoltzTraP2, band interpolation and Boltzmann transport, 5 runs (30 atoms, 16 bands): from 4 s (20 irreducible k-points) to 8 s (672 irreducible k-points) on 4 vCPUs, summing to 26 s.", "Together these used 14 vCPU-hours."]}}